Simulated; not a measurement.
{"formula": "LaPd4Si12", "space_group": "Im-3", "property": "Bader charges", "method": {"name": "r²SCAN, with Bader's analysis of the density", "program": "our DFT code", "known_error": "In our tests on over 100 crystals, our DFT code's and VASP's mean charges of an element differed by 0.01 e in the median, and by about 0.3 e at most, in perchlorates, where our DFT code's match a calculation with all the electrons."}, "notes": ["A Bader charge is not an oxidation state: in a salt it's usually smaller, and in an alloy it also counts how the atoms share the space.", "Our own script averages the atoms' charges, and gives any maximum of the density on a bond between two like atoms of a non-metal or metalloid to those atoms.", "Electrons between the atoms, as in an electride, count as an atom's unless the density has a maximum there."], "structure": {"cell": {"a": 8.375}, "sites": [["La", "2a", 0, 0, 0], ["Pd", "8c", 0.25, 0.25, 0.25], ["Si", "24g", 0, 0.1493, 0.3595]], "relaxed_in": "r²SCAN", "starting_structure": "a guess, made by putting other elements into a known structure and scaling its cell"}, "values": {"mean_charges_e": {"La": 1.6, "Pd": -1.1, "Si": 0.23}, "mean_basin_volumes_Å3": {"La": 21.2, "Pd": 19.9, "Si": 16.1}}, "ground_state": {"method": "r²SCAN", "program": "our DFT code", "energy_above_hull_meV_per_atom": 166, "magnetic_order": "none"}, "run_times": {"this_property": ["Our DFT code, r²SCAN single point with Bader charges (17 atoms, 7×7×7 k-mesh): 26 s on 4 vCPUs (AMD EPYC)."]}}